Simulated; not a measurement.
{"film": "amorphous InGaZnO₄ of low density (5.24 g/cm³)", "defect": "an added O₂ molecule", "series": "O₂ molecules in amorphous InGaZnO₄ of low density (5.24 g/cm³), from site to site", "method": "Plane-wave PAW DFT in our DFT code, at the one k-point (¼, ¼, ¼) and at the film's own fixed lattice. r²SCAN found the structures, with the middle of a smooth cutoff at 330 eV in the searches and then at 540 eV. HSE06, DD-PBE0 and HISS are single points at those structures, at 510 eV. DD-PBE0 has 1/ε∞ = 0.307 of exact exchange, by the film's calculated ε∞, and HISS is a double range-separated hybrid. An even number of electrons was relaxed without spin, and then tested for a lower magnetic state in r²SCAN, but not in the hybrids. \"HSE06, relaxed\" is no single point, but has each structure converged again in HSE06. At each charge DFT relaxed starting structures about the site. Where a first round of those gave a form of the wanted sort, with an even number of electrons, a learned potential proposed more. The lowest form of that sort was taken, which needn't be the lowest in the cell. Where hops were searched, it then settled, step by step, into any lower minimum that it reaches with its charge kept, either over less than 0.2 eV or, if that minimum is no hop away, by a way no higher than its lowest hop. The film wasn't annealed about it. The two added O stay bonded: as a molecule at 0, a superoxide at −1 and a peroxide at −2. Unlike other even forms, the molecule was relaxed with spin, as a triplet, and has to keep at least 1.4 of its spin of 2 on its own atoms. Two separate added O may lie lower, and so may the charge −4, as two oxide ions. The first starts lay within about 3.5 Å of the chosen O, and were followed wherever they relaxed to. No dispersion correction was added, which would lower a molecule's energy in the film. Its turning and rattling are treated as harmonic vibrations, which is crude in a wide void. A hop moves the defect by over 1.5 Å, or changes which anions are bonded to each other. It keeps its charge all the way, and in r²SCAN has a barrier back of at least 0.15 eV. Ways on which the charge leaves for a band weren't aimed at, and don't count. A hop may only cross the void that it's in, and leaving that can take several times as much, so the lowest doesn't show how mobile it is. It starts beside its cell's widest void, so the barriers to leaving that are probably higher than those between narrower places. Only the triplet's moves to other voids were aimed at, and at most sites only to those in which the molecule has at least 1.6 of its spin. That shuts out narrow voids, and any where it shares its spin with the film's O. A way counts if it keeps 1.4 at every minimum, though it may have less at a saddle. Splitting, or bonding to the film's O as a singlet, may be easier. A hop's barrier is r²SCAN's highest saddle over the start, with no zero-point energy or correction for images. Where it has several, those within 0.1 eV of that one were tested too, and some lower ones, as where its prefactor is large. Its rate adds the waiting time over any of them that lengthens the wait by a quarter or more in some method. An untested one may still be the slowest. A rate is along that one way, and counts no time in any minimum but the start. A hop's end may fall further. A single hop may be undone, so these aren't the activation energies of diffusion. Climbing-image nudged elastic bands (NEBs) ran towards the likeliest neighbouring minima. A saddle was sought at each hump, and any that converged was relaxed down both sides, until saddles, or NEBs with no hump, joined the two ends, or a few rounds had run. The lowest hops found are given, with each sort of end in turn. Rates are from harmonic transition-state theory with quantum modes and no thermal expansion, times Skodje and Truhlar's tunnelling factor for a parabolic barrier. A prefactor is one saddle's rate divided by exp(−barrier/kT), so it includes the zero-point energy, which the barrier leaves out. Every method's rate has r²SCAN's prefactor, in which any other mode within 15 cm⁻¹ of zero counts as 15. The modes are the whole cell's, at the lower cutoff. Structures and charges are r²SCAN's. A way that was still unjoined after a few rounds of NEBs was dropped, unless those put it under every joined hop, in which case more were run. In, Ga and Zn count as bonded to O, F or N within 2.65, 2.35 and 2.5 Å, and to Cl within 0.35 more. Two anions are bonded within 2.1 Å, or 2.3 with Cl. A metal's count of O leaves out an added O₂. Its bond to O is broken or made if it passes that length by 0.15 Å on both sides.", "film's_making": "The film is modelled by 8 cubic, periodic and stoichiometric cells of 168 atoms, with no surface and no hydrogen of their own. A learned potential cooled each from a melt, at 10 K/ps from 1,900 to 700 K, in a swollen box that it then released, which left it less dense, with wider voids. r²SCAN relaxed the cells to zero pressure, though a cube keeps a shear stress of about 1 GPa, and aged them: it put a vacancy (neutral, and +2) or a proton at each O, or a hydride beside each metal atom, relaxed, undid that and relaxed again, and kept any form that was over 0.04 eV lower with no O–O or metal–metal bond. A wider search can still find lower ones. A sputtered or ALD film isn't made so, and its structure may differ.", "known_errors": "At 14 sites of seven such defects in two compositions, r²SCAN's search was repeated with about twice the starts and paths. Two, of F and Cl in an O's place, found lower starts and hadn't ended. Of the others' 14 lowest barriers, eight stayed within 0.05 eV, and six fell, by 3 to 23%, so a lower hop is often missed. Converged again in cells four times as large, in r²SCAN at the lower cutoff, 13 barriers moved by 0.06 eV (root mean square; 4% of their mean), and one of them by about 20%. Another, which moves 26 atoms, didn't converge there. At the same structures, 94 r²SCAN barriers, none of them O₂'s, differed in VASP by 0.05 eV (root mean square; 4% of their mean), and the oxide ion's by 9%. Against the RPA at the same structures, 131 barriers of F, Cl, N₂ and the oxide ion differed by 8% in r²SCAN, 4% in HSE06, 5% in DD-PBE0 and 14% in HISS (root mean squares, over their mean of 1.3 eV). These defects' prefactors weren't tested, and nor was the harmonic approximation.", "lab_check": "We know of no measured barrier or rate that is surely this defect's, so these values are unchecked.", "cell": {"atoms": "In24 Ga24 Zn24 O96", "side_Å": 13.43, "film's_density_g/cm³": 5.24}, "site": "cell 1, site 143, an O that was chosen beside its cell's widest void", "charges": [{"charge": "0", "start": {"it_is": "a triplet O₂ molecule", "bonds": ["O–O at 1.207 Å"], "its_anions": [{"atom": "O", "its_metals_(and_how_many_O_each_has)": "none", "Bader_charge_e": -0.03, "spin": 0.96}, {"atom": "O", "its_metals_(and_how_many_O_each_has)": "none", "Bader_charge_e": -0.01, "spin": 0.98}]}, "other_charges'_lowest_forms,_with_electrons_at_the_conduction_edge": {"−1": {"away_Å": 6.6, "over_this_start,_with_that_move_but_no_barrier_eV": {"r²SCAN": -0.32, "HSE06": -0.38, "DD-PBE0": -0.89, "HISS": -0.88}}, "−2": {"away_Å": 6.6, "over_this_start,_with_that_move_but_no_barrier_eV": {"r²SCAN": -1.06, "HSE06": -1.33, "DD-PBE0": -2.37, "HISS": -2.24, "HSE06, relaxed": -1.42}}}, "search": "12 relaxations at neighbouring places, 8 NEBs and 7 saddles, some of which may be the same", "hops": [{"hop": "O₂ moves to another place", "its_move_Å": 6.4, "saddles_on_the_way": 1, "film's_change": {"furthest_move": "O by 6.62 Å", "move_over_0.5_Å": "2 O"}, "saddle": {"its_unstable_mode_moves_most": "O", "bonds": ["O–O at 1.212 Å"], "its_anions": [{"atom": "O", "its_metals_(and_how_many_O_each_has)": "none", "Bader_charge_e": -0.1, "spin": 0.87}, {"atom": "O", "its_metals_(and_how_many_O_each_has)": "none", "Bader_charge_e": -0.02, "spin": 0.96}], "atoms_within_3.5_Å_of_the_moving_O_xyz": "O 0.00 0.00 0.00; O 0.80 -0.61 0.68; Zn -0.55 -1.47 -1.99; O 0.58 1.81 1.71; O 1.39 -1.44 -1.64; O -1.15 -1.20 2.19; O -2.20 -1.38 -1.07; Zn -0.64 0.67 2.67; Ga 2.13 0.18 -1.99; O 2.75 1.08 -0.53; Ga 2.18 1.94 0.93; In -2.81 -0.85 1.03; O 0.97 1.12 -3.11", "imaginary_wavenumber_cm⁻¹": 62}, "end": {"it_is": "a triplet O₂ molecule", "bonds": ["O–O at 1.206 Å"], "its_anions": [{"atom": "O", "its_metals_(and_how_many_O_each_has)": "none", "Bader_charge_e": -0.03, "spin": 0.96}, {"atom": "O", "its_metals_(and_how_many_O_each_has)": "none", "Bader_charge_e": -0.03, "spin": 0.95}]}, "end_over_the_start_eV": {"r²SCAN": 0.12, "HSE06": 0.23, "DD-PBE0": 0.22, "HISS": 0.2, "HSE06, relaxed": 0.23}, "barrier_eV": {"r²SCAN": 1.24, "HSE06": 1.46, "DD-PBE0": 1.43, "HISS": 1.42, "HSE06, relaxed": 1.46}, "barrier's_range_across_methods": {"eV": 0.22, "percent_of_their_mean": 16}, "zero-point_change_eV": 0.04, "rates": {"100 °C": {"prefactor_THz": 0.0018, "log10_of_the_rate_per_second": {"r²SCAN": -7.4, "HSE06": -10.4, "DD-PBE0": -10.0, "HISS": -9.9, "HSE06, relaxed": -10.4}, "range_in_decades": 3.0}, "250 °C": {"prefactor_THz": 0.0019, "log10_of_the_rate_per_second": {"r²SCAN": -2.6, "HSE06": -4.8, "DD-PBE0": -4.5, "HISS": -4.4, "HSE06, relaxed": -4.8}, "range_in_decades": 2.1}, "400 °C": {"prefactor_THz": 0.0019, "log10_of_the_rate_per_second": {"r²SCAN": 0.0, "HSE06": -1.6, "DD-PBE0": -1.4, "HISS": -1.4, "HSE06, relaxed": -1.6}, "range_in_decades": 1.7}}}], "barriers_of_the_other_hops_that_were_found,_in_r²SCAN_at_the_lower_cutoff_eV": [1.74, 1.99], "notes": ["In r²SCAN, HSE06, DD-PBE0, HISS and relaxed HSE06, another charge's lowest form lies under the top of every hop that was found, so it may sooner change its charge in a film that has free electrons. Doing so in place may take more."]}], "note_on_the_runs": "A run of rough relaxations has up to four, with the time of all and the steps of the longest.", "run_times": ["rough r²SCAN relaxations of a search, in our DFT code, 3 runs (170 atoms): 1,621 to 2,213 s each on 8 vCPUs (AMD EPYC, Intel Xeon).", "rough r²SCAN bands, with their saddles and descents, in our DFT code, 8 runs (170 atoms): 765 to 13,122 s each on 8 vCPUs (AMD EPYC, Intel Xeon).", "r²SCAN saddle search and single point, in our DFT code (170 atoms): 999 s on 16 vCPUs (Intel Xeon 6975P-C).", "single points in HSE06, DD-PBE0, HISS, with the search for lower states, in our DFT code, 2 runs (170 atoms): 141 to 155 s each on one H100.", "HSE06 saddle search and single point, in our DFT code (170 atoms): 108 s on one H100.", "r²SCAN relaxation and single point, in our DFT code (170 atoms): 415 s on 16 vCPUs (AMD EPYC).", "HSE06 relaxation and single point, in our DFT code (170 atoms): 58 s on one H100.", "the whole cell's rough r²SCAN force constants, by finite differences, in our DFT code, 2 runs (170 atoms): 305 to 311 s each on one H100."]}